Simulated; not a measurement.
{"series": "Adsorption of O on monoclinic ZrO₂(001)", "what_changes": "how the surface is ended", "about": "These values are gathered from the members' own records, and the series may have further members that aren't given here. A pair of members is compared in the methods that have both. The methods disagree on it if two put it in opposite orders, each by more than any stated margin, and it's otherwise too close to tell if one is within that margin. Signs are counted likewise. A percentage is null where the mean size is within the margin. Agreement between methods doesn't show that they're right.", "quantities": [{"quantity": "adsorption energy, in eV", "methods_and_checks": ["Plane-wave PAW DFT, with one adsorbate in a periodic slab's cell. A learned potential proposed the poses, r²SCAN+rVV10 relaxed the best, and the other functionals took its lowest structure, which they relaxed again on metals and left as it was elsewhere, so another form may be lower in them. Each value is for the lowest structure found in which the adsorbate stays whole, counted from the clean slab and the free adsorbate, and is negative for binding. A member that reacted in every start, or in effect in its lowest structure, is missing. Reactions weren't searched for and no barrier was calculated, so a member with no remark on a lower product may be only metastable too. Members can also differ in their cell, as each one's coverage shows, and unlike surfaces in their slab's thickness and in how fully they're ended."], "members": [{"member": "bare monoclinic ZrO₂(001)", "note": "0.9 per nm²; O bonded to the surface's Zr at 2.10 Å; counted from a metastable form of the clean slab; its class is unchecked against measurements", "r²SCAN+rVV10": -3.0, "rev-vdW-DF2": -3.25, "RPBE-D3": -2.74, "HSE06-D3": -2.85, "ωB97M-V": -2.91}, {"member": "fluorinated monoclinic ZrO₂(001), with 7.5 bridging F per nm²", "note": "0.9 per nm²; O bonded to the surface's Zr at 2.09 Å; its class is unchecked against measurements", "r²SCAN+rVV10": -2.09, "rev-vdW-DF2": -2.37, "RPBE-D3": -1.85, "HSE06-D3": -1.85, "ωB97M-V": -1.96}, {"member": "hydroxylated monoclinic ZrO₂(001), with 7.5 bridging OH per nm²", "note": "0.9 per nm²; O bonded to the surface's Zr at 2.16 Å, with 1 Zr–O bond of the slab opened, reaching below the outermost atoms; its class is unchecked against measurements", "r²SCAN+rVV10": -2.31, "rev-vdW-DF2": -2.63, "RPBE-D3": -2.12, "HSE06-D3": -2.1, "ωB97M-V": -2.16}], "agreement": {"margin": 0.05, "all methods": {"on_each_member's_sign": {"agree": 3, "disagree": 0}, "on_each_pair's_order": {"agree": 3, "disagree": 0}}, "rev-vdW-DF2 against r²SCAN+rVV10": {"on_each_member's_sign": {"agree": 3, "disagree": 0}, "on_each_pair's_order": {"agree": 3, "disagree": 0}, "mean_difference": -0.283, "mean_absolute_difference_as_percent_of_the_mean_size": 11.5, "mean_absolute_difference_in_changes_between_members_as_percent_of_their_mean_size": 7.7}, "RPBE-D3 against r²SCAN+rVV10": {"on_each_member's_sign": {"agree": 3, "disagree": 0}, "on_each_pair's_order": {"agree": 3, "disagree": 0}, "mean_difference": 0.23, "mean_absolute_difference_as_percent_of_the_mean_size": 9.3, "mean_absolute_difference_in_changes_between_members_as_percent_of_their_mean_size": 7.7}, "HSE06-D3 against r²SCAN+rVV10": {"on_each_member's_sign": {"agree": 3, "disagree": 0}, "on_each_pair's_order": {"agree": 3, "disagree": 0}, "mean_difference": 0.2, "mean_absolute_difference_as_percent_of_the_mean_size": 8.1, "mean_absolute_difference_in_changes_between_members_as_percent_of_their_mean_size": 9.9}, "ωB97M-V against r²SCAN+rVV10": {"on_each_member's_sign": {"agree": 3, "disagree": 0}, "on_each_pair's_order": {"agree": 3, "disagree": 0}, "mean_difference": 0.123, "mean_absolute_difference_as_percent_of_the_mean_size": 5.0, "mean_absolute_difference_in_changes_between_members_as_percent_of_their_mean_size": 6.6}}}]}